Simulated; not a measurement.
{"property": "energy of a planar fault in a random alloy", "host": "Mo", "host_structure": "bcc", "alloy": "Mo(1−x)Ti(x) at x = 0.5", "fault": "midpoint of the slip by 1/2[1 -1 1] on (1 1 0)", "series": ["The midpoint of the slip by 1/2[1 -1 1] on (1 1 0) in bcc Mo(1−x)Ti(x)"], "definition": "The energy is the excess over the same cell before it slips, for each unit of area. The midpoint lies at or near the top of the slip's barrier. It's the mean over six planes, each slipped in turn, with no atoms changing places, and so with no segregation. The alloy is taken as random, in the host's structure, and needn't be stable so.", "method": "r²SCAN, with plane waves and PAW, in a leaning periodic cell of 72 atoms with no vacuum, and one fault in its 13 Å. The cell is a special quasirandom one of our own making, with as many guests in each plane, annealed so that their pairs, and the changes in those on slipping, are near a random alloy's. Its volume and atoms were relaxed. After each slip the atoms and the cell's height relaxed again, with each atomic plane's centre held sideways. The plane waves faded out smoothly about a cutoff of 450 eV, with Gaussian smearing of 0.2 eV, and energies are taken to zero width. It was relaxed on 3×3×2 k-points, and its energy is on 6×5×4. The DFT code's search for lower electronic states ran on each final structure, on the coarser mesh, and included magnetic ones. PBEsol and RPBE repeated every slip as single points on r²SCAN's structures, at 330 and 330 eV. The structures were scaled by 0.993 for PBEsol and 1.008 for RPBE, which brings the pure host to that functional's own volume. There is no spin–orbit coupling, and no vibration or temperature. r²SCAN took 3 such cells, from different seeds, and the energy is their mean. The other methods took the first alone, and add r²SCAN's change from that to the mean. The details below are the first's.", "known_errors": "The energy of slip hasn't been checked against measurements. Denser k-meshes moved three metallic alloys' energies by about 2 mJ/m² or less, which is up to a third of a small one. Six pure metals in this short cell were within 3 mJ/m² of their own records, which is 16% for Ag. Dilute cells from different seeds can be alike, and then understate the error. ", "doubts": ["Some of these results are doubtful; see the notes after them."], "fault_energy_mJ_per_m2": {"r2SCAN": 877, "PBEsol": 873, "RPBE": 783}, "agreement": "The methods agree on the sign. They span 94, or 11% of their mean size.", "by_cell_r2SCAN_mJ_per_m2": [886, 866, 879], "by_slip_mJ_per_m2": {"r2SCAN": [890, 878, 885, 913, 880, 868], "PBEsol": [886, 879, 878, 901, 873, 872], "RPBE": [797, 789, 786, 814, 785, 779]}, "standard_deviation_of_single_slips_r2SCAN_mJ_per_m2": 15.2, "at_the_fault_r2SCAN": {"on_the_coarser_mesh_mJ_per_m2": 884, "expansion_along_the_normal_ang": 0.16, "bonds_across_a_plane": {"Mo–Mo": {"count": 6.0, "mean_ang": 2.767}, "Mo–Ti": {"count": 12.0, "mean_ang": 2.782}, "Ti–Ti": {"count": 6.0, "mean_ang": 2.814}}}, "before_the_slip_r2SCAN": {"a_ang": 3.176, "a_over_the_host's": 1.008, "bonds_in_the_cell": {"Mo–Mo": {"count": 71.0, "mean_ang": 2.714}, "Mo–Ti": {"count": 146.0, "mean_ang": 2.739}, "Ti–Ti": {"count": 74.0, "mean_ang": 2.827}}, "mean_moments_muB": {"Mo": 0.0, "Ti": 0.06}, "cell_ang": [[7.334, -5.186, 0.0], [1.834, 10.372, 0.0], [0.0, 0.0, 13.474]], "atoms_ang": ["Mo 0.950 1.348 1.077", "Mo 7.337 -1.306 1.196", "Mo 3.670 1.220 1.158", "Ti 2.808 3.866 1.100", "Ti 6.424 1.347 1.057", "Mo 5.480 3.952 1.107", "Ti 1.934 6.557 1.162", "Ti 8.085 3.879 1.033", "Mo 4.607 6.462 1.177", "Ti 1.795 -1.320 1.069", "Ti 5.493 -3.825 1.104", "Mo 4.603 -1.243 1.167", "Ti -0.011 0.077 3.305", "Mo 6.399 -2.606 3.391", "Ti 2.770 -0.049 3.383", "Ti 1.803 2.580 3.428", "Ti 5.560 -0.038 3.401", "Mo 4.555 2.561 3.281", "Mo 0.939 5.170 3.330", "Ti 7.402 2.495 3.386", "Mo 3.595 5.186 3.399", "Mo 2.808 7.836 3.433", "Ti 6.348 5.210 3.403", "Mo 3.688 -2.576 3.304", "Mo 0.869 1.222 5.630", "Mo 7.383 -1.312 5.619", "Ti 3.634 1.323 5.653", "Mo 2.703 3.891 5.594", "Ti 6.448 1.296 5.655", "Ti 5.291 3.755 5.531", "Ti 1.840 6.479 5.637", "Ti 8.175 3.955 5.640", "Ti 4.658 6.513 5.577", "Mo 1.818 -1.265 5.600", "Mo 5.536 -3.855 5.597", "Mo 4.549 -1.346 5.615", "Mo 0.029 -0.001 7.896", "Mo 6.387 -2.649 7.850", "Mo 2.784 0.008 7.898", "Ti 1.792 2.582 7.822", "Ti 5.543 -0.005 7.849", "Ti 4.599 2.661 8.020", "Mo 0.870 5.135 7.886", "Ti 7.412 2.495 7.977", "Ti 3.476 5.213 7.770", "Mo 2.801 7.835 7.792", "Ti 6.389 5.176 7.804", "Mo 3.698 -2.543 7.828", "Mo 0.933 1.326 10.136", "Mo 7.347 -1.308 10.056", "Mo 3.652 1.229 10.115", "Ti 2.805 3.834 10.171", "Mo 6.367 1.289 10.188", "Mo 5.562 3.917 10.145", "Ti 1.814 6.565 10.071", "Mo 8.223 3.908 10.086", "Ti 4.692 6.441 9.990", "Ti 1.798 -1.313 10.092", "Ti 5.600 -3.956 10.083", "Ti 4.626 -1.344 10.052", "Mo 0.013 -0.025 12.310", "Ti 6.568 -2.541 12.336", "Mo 2.764 0.043 12.325", "Mo 1.854 2.557 12.386", "Ti 5.427 -0.041 12.356", "Ti 4.554 2.618 12.400", "Ti 0.913 5.089 12.379", "Mo 7.343 2.566 12.318", "Ti 3.727 5.397 12.376", "Mo 2.674 7.831 12.348", "Mo 6.424 5.168 12.333", "Ti 3.636 -2.568 12.427"]}, "notes_on_the_results": {"doubts": ["For 1 of the structures r²SCAN's search found a state with moments on most atoms of an element, of up to 0.4 μB, and up to 0.2 meV an atom lower. The host isn't a magnet, so that was taken as the functional's error, and the state without spin is given. Other structures kept more local moments, so their energies may be too low against these.", "r²SCAN gave atoms moments of up to 0.84 μB, though the host isn't a magnet. It tends to overstate metals' magnetism."]}, "run_times": ["r²SCAN relaxation of the perfect crystal, in the DFT code (1 atoms): 13 s on 8 vCPUs (AMD EPYC).", "r²SCAN relaxation and single point of the perfect alloy, in the DFT code, 3 runs (72 atoms): 1,052 to 3,851 s each on 16 vCPUs (AMD EPYC).", "r²SCAN relaxation and single point of the alloy, slipped on one plane, in the DFT code, 18 runs (72 atoms): 1,426 to 5,730 s each on 16 vCPUs (AMD EPYC).", "PBEsol search for the perfect crystal's volume, in the DFT code (1 atoms): 5 s on 8 vCPUs (AMD EPYC).", "PBEsol single points on r²SCAN's structures, in the DFT code, 7 runs (72 atoms): 424 to 504 s each on 16 vCPUs (AMD EPYC).", "RPBE search for the perfect crystal's volume, in the DFT code (1 atoms): 6 s on 8 vCPUs (AMD EPYC).", "RPBE single points on r²SCAN's structures, in the DFT code, 7 runs (72 atoms): 478 to 904 s each on 16 vCPUs (AMD EPYC)."]}